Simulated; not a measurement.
{"property": "energy of slip along a plane", "host": "InP", "host_structure": "zinc-blende", "slip": "slip by 1/2[1 -1 0] on (1 1 1), in the shuffle set", "condition": "−3% of normal strain", "series": ["The slip by 1/2[1 -1 0] on (1 1 1), in the shuffle set in zinc-blende InP, by normal strain"], "definition": "It's the generalised stacking-fault energy: the excess over the perfect crystal, for each unit of area, as the crystal above a plane slips on that below. Its highest value is the unstable fault energy, and isn't a dislocation's Peierls barrier. On the straight path the atoms and the cell relax only along the normal. Its second half mirrors its first. On the free path they also relax sideways, at right angles to the vector. No atom relaxes along the vector, and the plane keeps its smallest cell, so a lower route may exist. The strain lies along the normal, with the plane's lattice held. Every functional's energy is at r²SCAN's constant normal stress, and counts the work done against that, which is most of the strain's effect, so their agreement on it says little.", "method": "r²SCAN, with plane waves and PAW, in a leaning periodic cell of 14 atoms with no vacuum, and one slip plane in its 23 Å. The learned potential PET-MAD mapped 165 shifts, up to 1.5 Å to either side of the straight path, in the unstrained neutral crystal. Its lowest route gave the free path's starts. The plane waves faded out smoothly about a cutoff of 360 eV, with Gaussian smearing of 0.05 eV, and energies are taken to zero width. It was relaxed on 7×7×1 k-points, and its energy is on 11×11×1. The DFT code's search for lower electronic states ran on each final structure, and included magnetic ones. HSE06, PBEsol and LDA repeated the highest points as single points on r²SCAN's structures, at 300, 300 and 300 eV. The structures were scaled by 0.995 for PBEsol and 0.987 for LDA, which brings the pure host to that functional's own volume. HSE06 took the coarser mesh, and its energies add r²SCAN's change from that to the finer one. There is no spin–orbit coupling, and no vibration or temperature. Neighbours are listed out to 3.12 Å, or to 1.22 times the nearest one's distance if that is more.", "known_errors": "The energy of slip hasn't been checked against measurements. Cells half as long again moved six curves' tops by 0.3% on average. A search on a wider grid, with about four times the points, found no lower unbroken path for any of 20 curves drawn at random. The effect of strain or of carriers hasn't been checked against measurements.", "geometry_r2SCAN": {"vector_in_the_printed_cells_ang": [2.088, -3.617, 0.0], "its_length_ang": 4.177, "gap_between_the_atomic_planes_ang": 2.519}, "straight_path": {"highest_energy_mJ_per_m2": {"r2SCAN": 1008, "HSE06": 1048, "PBEsol": 878, "LDA": 909}, "agreement": "The methods agree on the sign. They span 170, or 18% of their mean size.", "its_share_of_the_vector": 0.5, "steepest_slope_r2SCAN_GPa": 8.22, "curve_r2SCAN": {"share_of_the_vector": [0.062, 0.125, 0.188, 0.25, 0.312, 0.375, 0.438, 0.5], "energy_mJ_per_m2": [20.1, 85.6, 196, 352, 547, 760, 937, 1008], "restoring_stress_GPa": [1.66, 3.36, 5.12, 6.79, 8.02, 7.89, 5.19, 0.0], "expansion_along_the_normal_ang": [0.0, -0.01, -0.02, -0.03, -0.04, -0.04, -0.03, -0.02], "gap_on_the_mesh_eV": [1.72, 1.68, 1.58, 1.45, 1.3, 1.16, 0.91, 0.82], "shortest_distance_across_the_plane_ang": ["In–P 2.52", "In–P 2.54", "In–P 2.56", "In–P 2.60", "In–P 2.66", "In–P 2.76", "In–P 2.90", "In–P 3.06"]}, "at_the_highest_point_r2SCAN": {"on_the_coarser_mesh_mJ_per_m2": 1023, "nearest_inequivalent_atoms": [{"element": "In", "height_ang": -4.53, "neighbours_ang": "1 P at 2.526, 3 P at 2.538", "bader_charge_e": 0.96}, {"element": "P", "height_ang": -2.0, "neighbours_ang": "1 In at 2.526, 3 In at 2.567", "bader_charge_e": -0.91}, {"element": "In", "height_ang": -1.12, "neighbours_ang": "3 P at 2.567, 2 P at 3.063", "bader_charge_e": 1.02}, {"element": "P", "height_ang": 1.12, "neighbours_ang": "3 In at 2.591, 2 In at 3.063", "bader_charge_e": -1.04}, {"element": "In", "height_ang": 2.07, "neighbours_ang": "1 P at 2.517, 3 P at 2.591", "bader_charge_e": 0.94}, {"element": "P", "height_ang": 4.58, "neighbours_ang": "1 In at 2.517, 3 In at 2.535", "bader_charge_e": -0.96}], "cell_ang": [[4.177, 0.0, 0.0], [2.088, 3.617, 0.0], [-1.044, -0.603, 23.135]], "atoms_ang": ["P 2.088 1.206 1.274", "In 4.177 2.411 2.063", "P 4.177 2.411 4.583", "In 0.000 0.000 5.376", "P 0.000 0.000 7.902", "In 2.088 1.206 8.783", "P 5.221 3.014 11.024", "In 1.044 0.603 11.970", "P 1.044 0.603 14.487", "In 3.133 1.809 15.270", "P 3.133 1.809 17.791", "In 5.221 3.014 18.581", "P 5.221 3.014 21.100", "In 1.044 0.603 21.889"]}}, "free_path": {"highest_energy_mJ_per_m2": {"r2SCAN": 843, "HSE06": 890, "PBEsol": 717, "LDA": 746}, "agreement": "The methods agree on the sign. They span 173, or 22% of their mean size.", "its_share_of_the_vector": 0.5, "curve_r2SCAN": {"share_of_the_vector": [0.062, 0.125, 0.188, 0.25, 0.312, 0.375, 0.438, 0.5, 0.562, 0.625, 0.688, 0.75, 0.812, 0.875, 0.938], "energy_mJ_per_m2": [20.0, 84.2, 189, 331, 498, 665, 794, 843, 794, 665, 498, 331, 189, 84.2, 20.0], "restoring_stress_GPa": [1.65, 3.26, 4.76, 6.0, 6.59, 5.98, 3.63, 0.0, -3.63, -5.95, -6.59, -6.0, -4.76, -3.26, -1.65], "expansion_along_the_normal_ang": [0.0, -0.01, -0.03, -0.06, -0.09, -0.12, -0.15, -0.16, -0.15, -0.13, -0.09, -0.06, -0.03, -0.01, 0.0], "move_to_the_side_ang": [-0.01, -0.05, -0.13, -0.22, -0.35, -0.48, -0.62, -0.67, -0.62, -0.49, -0.35, -0.22, -0.13, -0.05, -0.01], "gap_on_the_mesh_eV": [1.72, 1.68, 1.6, 1.5, 1.39, 1.12, 0.9, 0.79, 0.9, 1.11, 1.39, 1.5, 1.6, 1.68, 1.72], "shortest_distance_across_the_plane_ang": ["In–P 2.52", "In–P 2.54", "In–P 2.56", "In–P 2.60", "In–P 2.65", "In–P 2.74", "In–P 2.86", "In–P 3.03", "In–P 2.86", "In–P 2.74", "In–P 2.65", "In–P 2.60", "In–P 2.56", "In–P 2.54", "In–P 2.52"]}, "at_the_highest_point_r2SCAN": {"on_the_coarser_mesh_mJ_per_m2": 858, "nearest_inequivalent_atoms": [{"element": "In", "height_ang": -4.44, "neighbours_ang": "1 P at 2.522, 2 P at 2.537, 1 P at 2.544", "bader_charge_e": 0.96}, {"element": "P", "height_ang": -1.92, "neighbours_ang": "2 In at 2.522, 2 In at 2.580", "bader_charge_e": -0.92}, {"element": "In", "height_ang": -1.06, "neighbours_ang": "1 P at 2.522, 2 P at 2.580, 2 P at 3.025", "bader_charge_e": 1.04}, {"element": "P", "height_ang": 1.06, "neighbours_ang": "1 In at 2.546, 2 In at 2.622, 2 In at 3.025", "bader_charge_e": -1.07}, {"element": "In", "height_ang": 2.02, "neighbours_ang": "1 P at 2.516, 1 P at 2.546, 2 P at 2.622", "bader_charge_e": 0.95}, {"element": "P", "height_ang": 4.53, "neighbours_ang": "1 In at 2.516, 3 In at 2.536", "bader_charge_e": -0.96}], "cell_ang": [[4.177, 0.0, 0.0], [2.088, 3.617, 0.0], [-1.629, -0.94, 22.994]], "atoms_ang": ["P 2.156 1.245 1.354", "In 4.244 2.451 2.144", "P 4.267 2.464 4.663", "In 0.095 0.055 5.458", "P -0.051 -0.030 7.974", "In 2.002 1.156 8.836", "P 4.648 2.684 10.952", "In 0.425 0.245 11.913", "P 0.537 0.310 14.426", "In 2.625 1.515 15.211", "P 2.618 1.512 17.731", "In 4.707 2.717 18.521", "P 4.706 2.717 21.040", "In 0.529 0.306 21.830"]}}, "perfect_crystal_r2SCAN": {"space_group": "F-43m (216)", "unstrained_cell_to_which_the_indices_refer": {"a_ang": 5.907, "b_ang": 5.907, "c_ang": 5.907, "alpha": 90.0, "beta": 90.0, "gamma": 90.0}, "bulk_modulus_at_fixed_shape_and_sites_GPa": 68, "unstrained_gap_eV": 1.03, "stress_xx_yy_zz_GPa_tension_positive": [-1.3, -1.3, -4.0], "atoms": [{"element": "P", "neighbours_ang": "1 In at 2.519, 3 In at 2.537", "bader_charge_e": -0.98}, {"element": "In", "neighbours_ang": "1 P at 2.519, 3 P at 2.537", "bader_charge_e": 0.98}]}, "run_times": ["r²SCAN relaxation of the perfect crystal, in the DFT code (2 atoms): 7 s on 8 vCPUs (AMD EPYC).", "a search of paths of slip on the learned potential PET-MAD (8 atoms): 21 s on 16 vCPUs (AMD EPYC).", "r²SCAN single points of the perfect crystal, in the DFT code (14 atoms): 67 s on 8 vCPUs (Intel Xeon).", "r²SCAN relaxations and single points along a slip, in the DFT code, 3 runs (14 atoms): 60 to 425 s each on 16 vCPUs (AMD EPYC, Intel Xeon).", "HSE06 single points on r²SCAN's structures, in the DFT code (14 atoms): 102 s on 16 vCPUs (AMD EPYC).", "PBEsol search for the perfect crystal's volume, in the DFT code (2 atoms): 4 s on 8 vCPUs (AMD EPYC).", "PBEsol single points on r²SCAN's structures, in the DFT code (14 atoms): 27 s on 16 vCPUs (AMD EPYC).", "LDA search for the perfect crystal's volume, in the DFT code (2 atoms): 4 s on 8 vCPUs (AMD EPYC).", "LDA single points on r²SCAN's structures, in the DFT code (14 atoms): 26 s on 16 vCPUs (AMD EPYC)."]}